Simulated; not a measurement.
{"formula": "Gd2Sc2Tl2O", "space_group": "I4/mmm", "property": "orbital make-up of the electronic states", "method": {"name": "r²SCAN, with Löwdin's projections of the states", "program": "our DFT code", "known_error": "In our tests on 61 crystals, our DFT code and VASP agreed within 0.05 eV on a centre and 1 point on a share nine times in ten, but another choice of orbitals often changes a share by 10 to 60% of itself, and typically moves a centre by 0.1 eV, or by 0.3 for an early metal's d and 0.7 for a metal's p."}, "notes": ["Our DFT code projects the states on free atoms' orbitals, made orthogonal by Löwdin's method, and our own script averages over energy, so counts and shares are approximate.", "A shell's centre is the mean energy of the middle 80% of its filled states, over all its element's atoms, and its marks are the means around their 10% and 90% points. Its count includes its share of the bonds, so a formally empty shell has one too.", "What a shell has below the lowest energy that is counted, as in the 2s bands of N, O and F, is left out, so its count can be short.", "r²SCAN puts Gd's filled 4f states about 3 eV too high, and its empty ones too low.", "Energies are from the Fermi level, and states are counted down to −12 eV, or −17 for Tl 6s. A shell may have gaps between its marks, so its centre is a mean and needn't be a level. Weight in a distant band can pull a mark far out, and the centre too.", "Densities of states are of both spins, and are converged to about 5%, except beside narrow peaks and in dips. Those at the Fermi level are averaged over about 0.1 eV, so beside a steep edge they take in its tail.", "The rest of the states lies in shells that aren't named, such as most elements' outer s, or in no orbital, as between the atoms. Most metals' empty p shells aren't projected on, so their neighbours' counts and shares take in part of that weight.", "The d shells of Gd and Sc are wide enough to take in part of the neighbours' states, so their weight in the filled states and at the Fermi level can be too high.", "These states are calculated without spin–orbit coupling, which would split Gd 4f and Tl 6p.", "The remaining notes are on the crystal's structure and ground state.", "r²SCAN can choose the wrong magnetic order in a metal."], "structure": {"cell": {"a": 4.44, "c": 16.108}, "sites": [["Gd", "4e", 0, 0, 0.1665], ["Sc", "4c", 0, 0.5, 0], ["Tl", "4e", 0, 0, 0.3678], ["O", "2a", 0, 0, 0]], "relaxed_in": "r²SCAN", "starting_structure": "a guess, made by putting other elements into another crystal's structure, and relaxing or resizing it with learned potentials"}, "values": {"filled_shells": {"Gd 5d": {"electrons_per_atom": 1.9, "centre_eV": -2.08, "lower_mark_eV": -7.1, "upper_mark_eV": -0.5}, "Gd 4f": {"electrons_per_atom": 7.0, "centre_eV": -5.84, "lower_mark_eV": -6.0, "upper_mark_eV": -5.8}, "Sc 3d": {"electrons_per_atom": 1.7, "centre_eV": -2.37, "lower_mark_eV": -6.8, "upper_mark_eV": -0.6}, "Tl 6s": {"electrons_per_atom": 1.3, "centre_eV": -7.11, "lower_mark_eV": -7.9, "upper_mark_eV": -5.3}, "Tl 6p": {"electrons_per_atom": 2.7, "centre_eV": -1.55, "lower_mark_eV": -3.2, "upper_mark_eV": -0.7}, "O 2p": {"electrons_per_atom": 4.9, "centre_eV": -6.18, "lower_mark_eV": -7.0, "upper_mark_eV": -5.6}}, "states_at_the_fermi_level_per_eV_per_atom": 0.22, "mean_states_per_eV_per_atom_in_ranges_from_the_fermi_level": {"−1.5 to 0 eV": 0.66, "−0.3 to 0 eV": 0.23, "0 to 0.3 eV": 0.45, "0 to 1.5 eV": 1.96}, "shares_at_the_fermi_level_percent": {"Gd 5d": 52, "Tl 6p": 23, "Sc 3d": 15, "Gd 4f": 3, "O 2p": 1, "Tl 6s": 1, "the rest": 5}, "states_at_the_fermi_level_per_eV_per_atom_of_its_element": {"Gd 5d": 0.4, "Gd 4f": 0.021, "Sc 3d": 0.12, "Tl 6s": 0.005, "Tl 6p": 0.18, "O 2p": 0.016}}, "ground_state": {"method": "r²SCAN", "program": "our DFT code", "energy_above_hull_meV_per_atom": 0, "magnetic_order": "antiferromagnetic"}, "notes_on_the_results": {"notes": ["Within 1.5 eV of the Fermi level the density of states, per eV and atom and averaged over about 0.1 eV, is highest (6.76) at +1.30 eV. It stays above half of that from +1.12 to +1.43 eV. Within 1.5 eV of the Fermi level it is lowest (0.21) at −0.20 eV."]}, "run_times": {"this_property": ["Our DFT code, r²SCAN single point with density of states (28 atoms, 7×7×7 k-mesh, 12×12×12 k-mesh for the density of states, spin-polarised): 7.8 min on 16 vCPUs (AMD EPYC)."]}}